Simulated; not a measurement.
{"material": "P6₃/mmc WSe₂(0001) on R-3m Bi₂Se₃(0001)", "family": "junctions of semiconductors and insulators", "design": {"substrate": "Bi2Se3", "film": "WSe2", "fit": 1}, "method": "One abrupt interface between two stoichiometric slabs in vacuum, at 0 K, with the film strained to the substrate. Indices are on the axes of each space group's standard setting. Each crystal was relaxed beforehand in r²SCAN+rVV10 in VASP. The learned potential PET-MAD ranked its faces and endings, and with D3 chose the arrangement, and but for magnetic metals and some other magnets set the film's thinning and inner displacements and each slab's far face, which DFT holds as they are. r²SCAN+rVV10 in our DFT code (PAW, 480 eV, dipole correction) relaxed up to 6 Å on each side of the interface, and the same atoms of each slab alone, for up to three pairs of endings. The values are those of the pair with the highest work of separation less the cost of its two cuts, which is the potential's less what the bare slabs gain in DFT. Band edges are those of the unstrained bulk crystals in HSE06, plus any spin–orbit shift, lined up by the atoms' potentials in each slab's middle, and followed to the interface along any field there. The spin–orbit shifts of Bi₂Se₃ are HSE06's own, on that build. They're how far the whole zone's edges move, against the mean potential, when the coupling is turned on. The spin–orbit shifts of WSe₂ are from r²SCAN in VASP.", "check_against_measurements": {"summary": "The valence offsets were compared with published measurements on 103 pairs, whatever face was measured, and the conduction offsets on 40, many of them derived from measured gaps. They were 0.91 and 0.93 eV off (root mean square). Half of the valence offsets were within 0.38 eV, but 19 missed by over 1 eV, and the worst by 3.9 eV. Sorted afterwards, those with a face that is said to be made neutral by a partly filled plane, or with a warning of a field, did no better than predicting no change, and those with a gap of over 6 eV were about 1.2 eV off. The work and the dipole are unchecked. About a fifth of the library was added after this comparison: most of its magnets, ordered alloys and semimetals, every crystal of over 24 atoms, and those with Pr, Nd or a noble gas.", "properties": {"valence offset": {"bar": "missed, with a mean error in a change of 0.92 eV, against a bar of 0.35 and 1.76 for predicting no change", "least_change_taken_as_resolved": "0.95 eV"}, "conduction offset": {"bar": "missed, with a mean error in a change of 0.70 eV, against a bar of 0.35 and 1.42 for predicting no change", "least_change_taken_as_resolved": "0.95 eV"}}}, "known_limit": "Our DFT code often warns that a k-mesh, which is shifted off Γ, lacks the crystal's symmetry. For 107 bulk crystals with that warning, the HSE06 gaps were within 0.1 eV of VASP's. Its effect on the slabs is untested.", "warnings": ["Nothing tests how far the two crystals would react in time, or whether this interface could be grown. Other faces, endings or oxygen contents can give very different values."], "caution": "Some of these results are doubtful; see the notes after them.", "substrate": {"formula": "Bi2Se3", "space_group": "R-3m", "lattice_lengths_A": [4.148, 4.148, 29.205], "face": "(0001)", "cells_in_the_ending": 1, "outer_planes_before_relaxing": "Se, Bi at 1.6 Å", "on_the_relaxed_bare_face": "each element's outermost atom lies at a depth of 0.0 Å for Se and 1.6 Å for Bi", "hse06_gap_eV": null, "r2scan_rvv10_gap_without_spin_orbit_coupling_eV": 0.57, "spin_orbit_coupling_included": true, "bare_ionisation_energy_eV": null, "bare_electron_affinity_eV": null}, "film": {"formula": "WSe2", "space_group": "P6_3/mmc", "lattice_lengths_A": [3.299, 3.299, 13.083], "face": "(0001)", "cells_in_the_ending": 1, "outer_planes_before_relaxing": "Se, W at 1.7 Å", "on_the_relaxed_bare_face": "each element's outermost atom lies at a depth of 0.0 Å for Se and 1.7 Å for W", "note": "The lattice lengths are the unstrained crystal's, and the bare levels the strained film's.", "hse06_gap_eV": 1.4, "r2scan_rvv10_gap_without_spin_orbit_coupling_eV": 1.12, "spin_orbit_coupling_included": true, "bare_ionisation_energy_eV": 4.85, "bare_electron_affinity_eV": 3.46}, "fit": "7 cells of WSe₂(0001) on 4 of Bi₂Se₃(0001), with [1-540] along [1-210], in 59.6 Å² and 144 atoms; the film is strained by −5.0% and −5.0% in the plane and +3.5% along its normal", "values": {"valence_offset_eV": null, "conduction_offset_eV": null, "work_of_separation_J_per_m2": 0.28, "shortest_distance_across_A": 3.48, "interface_dipole_eV": null, "alignment": null}, "standard_errors": {"valence_offset_eV": null, "conduction_offset_eV": null, "interface_dipole_eV": null}, "definitions": {"valence_offset_eV": "The film's valence edge less the substrate's.", "conduction_offset_eV": "The film's conduction edge less the substrate's.", "work_of_separation_J_per_m2": "The energy to part the interface into two relaxed slabs, with the film still strained.", "shortest_distance_across_A": "The shortest distance between an atom of the substrate and one of the film.", "interface_dipole_eV": "How far joining raises the film's levels against the substrate's, from where a common vacuum level puts them.", "standard_errors": "Rough allowances for tied endings, a field in a slab, charge in r²SCAN's bands or a semimetal's gap on the k-mesh. They aren't statistical, and leave out the method's own error."}, "search": ["the learned potential PET-MAD, with D3's dispersion, relaxed 32 placings, and has a work of separation of 0.34 J/m² for this one", "Bi₂Se₃ ends, before relaxing and in one cell of its face, in Se, Bi at 1.6 Å", "WSe₂ ends, before relaxing and in one cell of its face, in Se, W at 1.7 Å"], "other_endings": [], "bonding": "shortest distance across 3.48 Å (Se–Se, the film's atom first); contacts within 1.17 times their covalent radii and 0.7 Å of both atoms' shortest: none", "structure": {"cell_A": [[8.295, 0.0, 0.0], [-4.148, 7.184, 0.0], [0.0, 0.0, 67.2]], "symbols": "Se Bi Se Bi Se Se Bi Se Bi Se Se Bi Se Bi Se Se Bi Se Bi Se Se Bi Se Bi Se Se Bi Se Bi Se Se Bi Se Bi Se Se Bi Se Bi Se Se Bi Se Bi Se Se Bi Se Bi Se Se Bi Se Bi Se Se Bi Se Bi Se Se W Se Se W Se Se W Se Se W Se Se W Se Se W Se Se W Se Se W Se Se W Se Se W Se Se W Se Se W Se Se W Se Se W Se Se W Se Se W Se Se W Se Se W Se Se W Se Se W Se Se W Se Se W Se Se W Se Se W Se Se W Se Se W Se Se W Se Se W Se", "substrate_atoms": 60, "positions_from_the_learned_potential_A": [[2.08, 3.6, 6.77], [2.08, 1.2, 8.31], [0.01, 2.4, 10.25], [-0.0, 0.0, 12.17], [2.07, 1.2, 13.73], [-0.0, 2.39, 16.47], [-0.0, 0.0, 18.03], [2.07, 1.2, 19.97], [-0.0, 2.39, 21.9], [0.0, 0.0, 23.46], [2.07, 1.2, 26.21], [-0.0, 2.39, 27.77], [4.15, 7.17, 29.7], [2.06, 1.19, 31.62], [-0.04, 2.38, 33.14], [4.16, 0.01, 6.77], [0.01, 4.8, 8.31], [-2.07, 5.99, 10.25], [-2.07, 3.59, 12.17], [0.0, 4.79, 13.73], [-2.07, 5.99, 16.47], [-2.07, 3.59, 18.03], [-0.0, 4.79, 19.97], [-2.07, 5.99, 21.9], [-2.07, 3.59, 23.46], [-0.0, 4.79, 26.21], [-2.07, 5.99, 27.77], [-2.07, 3.59, 29.7], [-0.01, 4.79, 31.62], [-2.08, 6.0, 33.17], [-2.07, 3.6, 6.77], [6.23, 1.2, 8.31], [4.15, 2.4, 10.25], [4.15, 0.0, 12.17], [6.22, 1.2, 13.73], [4.15, 2.39, 16.47], [4.15, 0.0, 18.03], [6.22, 1.2, 19.97], [4.15, 2.39, 21.9], [4.15, 0.0, 23.46], [6.22, 1.2, 26.21], [4.15, 2.39, 27.77], [-0.02, 7.18, 29.7], [6.2, 1.19, 31.59], [4.15, 2.38, 33.16], [0.01, 0.01, 6.77], [4.15, 4.8, 8.31], [2.08, 5.99, 10.25], [2.07, 3.59, 12.17], [4.15, 4.79, 13.73], [2.07, 5.99, 16.47], [2.07, 3.59, 18.03], [4.15, 4.79, 19.97], [2.07, 5.99, 21.9], [2.07, 3.59, 23.46], [4.15, 4.79, 26.21], [2.07, 5.99, 27.77], [2.07, 3.59, 29.71], [4.14, 4.78, 31.62], [2.09, 5.99, 33.15], [0.05, 4.32, 60.43], [0.64, 2.61, 58.69], [0.04, 4.32, 56.96], [0.63, 2.62, 53.59], [0.03, 4.33, 51.86], [0.63, 2.62, 50.13], [0.04, 4.33, 46.82], [0.63, 2.62, 45.09], [0.04, 4.33, 43.36], [0.64, 2.62, 39.98], [0.04, 4.33, 38.26], [0.65, 2.62, 36.54], [-2.32, 6.38, 60.43], [-1.73, 4.67, 58.69], [-2.33, 6.37, 56.96], [-1.74, 4.67, 53.59], [-2.34, 6.38, 51.86], [-1.74, 4.67, 50.13], [-2.33, 6.38, 46.82], [-1.74, 4.67, 45.09], [-2.33, 6.38, 43.36], [-1.74, 4.67, 39.98], [-2.33, 6.38, 38.25], [-1.73, 4.66, 36.53], [5.38, 3.3, 60.43], [5.97, 1.59, 58.69], [5.38, 3.3, 56.96], [5.96, 1.59, 53.59], [5.37, 3.3, 51.86], [5.96, 1.59, 50.13], [5.37, 3.3, 46.82], [5.96, 1.59, 45.09], [5.37, 3.3, 43.36], [5.97, 1.59, 39.98], [5.38, 3.3, 38.25], [5.97, 1.59, 36.52], [-0.55, 1.25, 60.43], [4.19, 6.72, 58.69], [-0.55, 1.24, 56.96], [4.18, 6.72, 53.59], [-0.56, 1.25, 51.86], [4.18, 6.73, 50.13], [-0.56, 1.25, 46.82], [4.18, 6.73, 45.09], [-0.56, 1.25, 43.36], [4.19, 6.72, 39.98], [-0.55, 1.25, 38.26], [4.19, 6.73, 36.52], [3.01, 5.35, 60.43], [3.6, 3.64, 58.69], [3.01, 5.35, 56.96], [3.59, 3.65, 53.59], [3.0, 5.36, 51.86], [3.59, 3.65, 50.13], [3.0, 5.36, 46.82], [3.59, 3.65, 45.09], [3.0, 5.36, 43.36], [3.6, 3.65, 39.98], [3.01, 5.36, 38.26], [3.6, 3.65, 36.52], [2.42, 2.27, 60.43], [3.01, 0.56, 58.69], [2.41, 2.27, 56.96], [3.0, 0.57, 53.59], [2.4, 2.28, 51.86], [3.0, 0.57, 50.13], [2.41, 2.28, 46.82], [3.0, 0.57, 45.09], [2.41, 2.28, 43.36], [3.01, 0.56, 39.98], [2.42, 2.28, 38.26], [3.01, 0.57, 36.52], [4.79, 0.22, 60.43], [1.23, 5.69, 58.69], [4.78, 0.22, 56.96], [1.22, 5.7, 53.59], [4.77, 0.23, 51.86], [1.22, 5.7, 50.13], [4.78, 0.23, 46.82], [1.22, 5.7, 45.09], [4.78, 0.23, 43.36], [1.23, 5.7, 39.98], [4.78, 0.23, 38.25], [1.22, 5.69, 36.53]], "relaxed_positions_A": [[2.08, 3.6, 6.77], [2.08, 1.2, 8.31], [0.01, 2.4, 10.25], [0.0, 0.0, 12.17], [2.07, 1.2, 13.73], [0.0, 2.39, 16.47], [0.0, 0.0, 18.03], [2.07, 1.2, 19.97], [0.0, 2.39, 21.9], [0.0, 0.0, 23.46], [2.07, 1.2, 26.21], [0.0, 2.39, 27.77], [4.14, 7.18, 29.69], [2.06, 1.2, 31.62], [-0.03, 2.39, 33.16], [4.16, 0.01, 6.77], [0.01, 4.8, 8.31], [-2.07, 5.99, 10.25], [-2.07, 3.59, 12.17], [0.0, 4.79, 13.73], [-2.07, 5.99, 16.47], [-2.07, 3.59, 18.03], [0.0, 4.79, 19.97], [-2.07, 5.99, 21.9], [-2.07, 3.59, 23.46], [0.0, 4.79, 26.21], [-2.07, 5.99, 27.77], [-2.07, 3.6, 29.69], [-0.01, 4.79, 31.63], [-2.08, 6.0, 33.18], [-2.07, 3.6, 6.77], [6.23, 1.2, 8.31], [4.15, 2.4, 10.25], [4.15, 0.0, 12.17], [6.22, 1.2, 13.73], [4.15, 2.39, 16.47], [4.15, 0.0, 18.03], [6.22, 1.2, 19.97], [4.15, 2.39, 21.9], [4.15, 0.0, 23.46], [6.22, 1.2, 26.21], [4.15, 2.39, 27.77], [-0.02, 7.18, 29.69], [6.21, 1.2, 31.61], [4.14, 2.38, 33.18], [0.01, 0.01, 6.77], [4.15, 4.8, 8.31], [2.08, 5.99, 10.25], [2.07, 3.59, 12.17], [4.15, 4.79, 13.73], [2.07, 5.99, 16.47], [2.07, 3.59, 18.03], [4.15, 4.79, 19.97], [2.07, 5.99, 21.9], [2.07, 3.59, 23.46], [4.15, 4.79, 26.21], [2.07, 5.99, 27.77], [2.07, 3.6, 29.7], [4.15, 4.79, 31.63], [2.08, 5.99, 33.17], [0.04, 4.33, 60.37], [0.63, 2.62, 58.64], [0.04, 4.32, 56.91], [0.62, 2.62, 53.54], [0.03, 4.33, 51.81], [0.62, 2.62, 50.08], [0.03, 4.33, 46.77], [0.62, 2.62, 45.04], [0.03, 4.33, 43.31], [0.64, 2.62, 40.01], [0.04, 4.33, 38.28], [0.65, 2.62, 36.56], [-2.33, 6.38, 60.37], [-1.74, 4.67, 58.64], [-2.33, 6.38, 56.91], [-1.75, 4.67, 53.54], [-2.34, 6.38, 51.81], [-1.75, 4.67, 50.08], [-2.34, 6.39, 46.77], [-1.75, 4.67, 45.04], [-2.34, 6.38, 43.31], [-1.74, 4.67, 40.0], [-2.33, 6.38, 38.27], [-1.73, 4.66, 36.55], [5.38, 3.3, 60.37], [5.96, 1.59, 58.64], [5.37, 3.3, 56.91], [5.96, 1.6, 53.54], [5.36, 3.31, 51.81], [5.96, 1.6, 50.08], [5.36, 3.31, 46.77], [5.96, 1.6, 45.04], [5.36, 3.31, 43.31], [5.97, 1.59, 40.0], [5.38, 3.3, 38.27], [5.97, 1.59, 36.54], [-0.55, 1.25, 60.37], [4.19, 6.72, 58.64], [-0.55, 1.25, 56.91], [4.18, 6.73, 53.54], [-0.56, 1.25, 51.81], [4.18, 6.73, 50.08], [-0.56, 1.25, 46.77], [4.18, 6.73, 45.04], [-0.56, 1.25, 43.31], [4.2, 6.72, 40.0], [-0.55, 1.25, 38.27], [4.19, 6.72, 36.54], [3.01, 5.35, 60.37], [3.59, 3.64, 58.64], [3.0, 5.35, 56.91], [3.59, 3.65, 53.54], [2.99, 5.36, 51.81], [3.58, 3.65, 50.08], [2.99, 5.36, 46.77], [3.59, 3.65, 45.04], [2.99, 5.36, 43.31], [3.6, 3.65, 40.0], [3.01, 5.36, 38.27], [3.6, 3.65, 36.55], [2.41, 2.27, 60.37], [3.0, 0.56, 58.64], [2.41, 2.27, 56.91], [2.99, 0.57, 53.54], [2.4, 2.28, 51.81], [2.99, 0.57, 50.08], [2.4, 2.28, 46.77], [2.99, 0.57, 45.04], [2.4, 2.28, 43.31], [3.01, 0.56, 40.0], [2.42, 2.28, 38.28], [3.01, 0.57, 36.54], [4.78, 0.22, 60.37], [1.22, 5.69, 58.64], [4.78, 0.22, 56.91], [1.22, 5.7, 53.54], [4.77, 0.23, 51.81], [1.21, 5.7, 50.08], [4.77, 0.23, 46.77], [1.22, 5.7, 45.04], [4.77, 0.23, 43.31], [1.23, 5.7, 40.0], [4.78, 0.23, 38.27], [1.22, 5.69, 36.56]], "largest_force_eV_per_A": 0.027}, "notes_on_the_results": {"warnings": ["Over the whole zone, and with spin–orbit coupling, HSE06 leaves Bi₂Se₃ next to no gap, so it has no band edges to line up.", "In the slab of WSe₂, the elements' potentials have shifted from the bulk's by amounts that differ by 0.31 eV, and their mean places its edges."], "why_null": "Values of valence_offset_eV, conduction_offset_eV, interface_dipole_eV, alignment, hse06_gap_eV, bare_ionisation_energy_eV and bare_electron_affinity_eV that aren't known to be sound are left out."}, "run_times": ["structure search with the learned potential PET-MAD and D3 (144 atoms): 137 s on 16 vCPUs (Intel Xeon).", "r²SCAN+rVV10 potentials and edges of a bulk crystal in our DFT code, 2 runs (5 to 6 atoms): 6 to 10 s each on 16 vCPUs (AMD EPYC, Intel Xeon).", "HSE06 band edges of a bulk crystal in our DFT code, 2 runs (5 to 6 atoms): 9 to 15 s each on 16 vCPUs (AMD EPYC).", "r²SCAN+rVV10 relaxation of a slab in our DFT code, 3 runs (60 to 144 atoms): 35 to 309 s each on 16 vCPUs (AMD EPYC, Intel Xeon).", "r²SCAN+rVV10 single point of a slab in our DFT code, 3 runs (60 to 144 atoms): 38 to 463 s each on 16 vCPUs (AMD EPYC).", "HSE06 band edges of Bi₂Se₃, at listed points and over the zone, in our DFT code (5 atoms): 15 s on 16 vCPUs (AMD EPYC).", "HSE06 band edges of Bi₂Se₃ over the zone, without and with spin–orbit coupling, each started from r²SCAN, in our DFT code (5 atoms): 351 s on 16 vCPUs (Intel Xeon).", "HSE06 band edges of WSe₂, at listed points and over the zone, in our DFT code (6 atoms): 14 s on 16 vCPUs (AMD EPYC)."]}